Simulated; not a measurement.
{"formula": "AgBi6O4(PO4)4", "space_group": "P-1", "property": "band gap", "method": {"name": "HSE06, without phonons or spin–orbit coupling", "program": "dft", "known_error": "We have no test on such magnets, and in our tests on 44 magnetic insulators of 3d metals HSE06 missed the measured gap by 0.7 eV on average."}, "notes": ["The least direct gap is taken within one spin.", "Spin–orbit coupling, which is left out, may narrow this gap.", "In our tests on 266 insulators with bismuth, it took 0.45 eV off the gap in the median, and up to 1.7.", "HSE06's band edges were sought on its k-mesh, at points where the ground state's bands lie at or near their edges, and where its own levels pointed to a narrower gap. So a place that symmetry doesn't fix is usually taken from those bands, and is only rough.", "HSE06 with spin–orbit coupling isn't set up here for magnets.", "Coordinates of k are in the reciprocal axes of the conventional cell.", "The remaining notes are on the crystal's structure and ground state.", "r²SCAN can choose the wrong magnetic order, or give one to a crystal that really has none."], "caution": "The crystal's structure or ground state is in some doubt; see the notes after the results.", "structure": {"cell": {"a": 6.919, "b": 7.494, "c": 9.285, "alpha": 106.36, "beta": 94.77, "gamma": 111.46}, "sites": [["Ag", "1a", 0, 0, 0], ["Bi", "2i", 0.1921, 0.7029, 0.6784], ["Bi", "2i", 0.3412, 0.1351, 0.5092], ["Bi", "2i", 0.4299, 0.7791, 0.0758], ["P", "2i", 0.0602, 0.264, 0.7683], ["P", "2i", 0.3462, 0.3957, 0.2432], ["O", "2i", 0.0593, 0.8051, 0.3994], ["O", "2i", 0.0887, 0.8254, 0.1305], ["O", "2i", 0.1221, 0.2343, 0.2352], ["O", "2i", 0.151, 0.4993, 0.8333], ["O", "2i", 0.2372, 0.1845, 0.7614], ["O", "2i", 0.3355, 0.9069, 0.8978], ["O", "2i", 0.3832, 0.3624, 0.0795], ["O", "2i", 0.351, 0.6084, 0.3173], ["O", "2i", 0.4449, 0.9656, 0.6284], ["O", "2i", 0.4822, 0.6279, 0.6546]], "relaxed_in": "r²SCAN", "starting_structure": "a guess, made by putting other elements into another crystal's structure, and relaxing or resizing it with learned potentials"}, "values": {"band_gap_eV": 1.83, "gap_type": "between opposite spins", "valence_top_at": "zone-boundary point k = (0, 0.5, 0)", "conduction_bottom_at": "zone-boundary point k = (0.5, 0, −0.5)", "least_direct_gap_eV": 1.93, "least_direct_gap_at": "near k = (0.47, 0.12, −0.25)", "band_gap_with_spin_orbit_eV": null, "sizes_of_the_largest_moments_within_atomic_spheres_μB": {"Ag": 0.53}}, "ground_state": {"method": "r²SCAN", "program": "dft", "energy_above_hull_meV_per_atom": 0, "band_gap_eV": 0.74, "band_gap_with_spin_orbit_eV": 0.73, "magnetic_order": "ferromagnetic", "kind_of_order_is_decided_in_this_method": false}, "notes_on_the_results": {"notes": ["The valence top is in the majority spin, and the conduction bottom in the other.", "The remaining notes are on the crystal's structure and ground state.", "The magnetic order is undecided, since the lowest states are too close to rank with confidence.", "The gap depends on the order: in r²SCAN and on the same k-points, another state, with opposed spins and no net moment, has a gap that is 0.09 eV wider."]}, "run_times": {"this_property": ["HSE06 single point with band energies (31 atoms, 18 k-points, bands at 8 k-points, spin-polarised): 70 s on 16 vCPUs (AMD EPYC)."]}}